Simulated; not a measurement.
{"series": "Thermal ALD from Pt(acac)2 and Si2H6", "what_changes": "the film or its face", "about": "These values are gathered from the members' own records, and the series may have further members that aren't given here. A pair of members is compared in the methods that have both. The methods disagree on it if two put it in opposite orders, each by more than any stated margin, and it's otherwise too close to tell if one is within that margin. Signs are counted likewise. A percentage is null where the mean size is within the margin. Agreement between methods doesn't show that they're right.", "quantities": [{"quantity": "the lowest temperature at which one dose of the precursor by itself leaves a C atom a nm² in broken ligands, in K", "methods_and_checks": ["Our own mean-field simulations of thermal ALD on one face of the film, every 25 °C from 50 to 650 °C, with rate constants from plane-wave DFT: rev-vdW-DF2's structures and vibrations, and each functional's single points. Doses are 10 Pa of the precursor for 2 s and 100 Pa of each co-reactant for 10 s. optB88-vdW is close kin to rev-vdW-DF2, and RPBE has no dispersion, which can give a molecule a false barrier to landing. The model has only the film's own surface and buries free carbon only where a quantity says so, so it can miss the decomposition that ends a real window. It assumes that by-products never return, so that an uphill cycle can run, that a dose of Si or B limits itself, and that just one layer of a compound film can react in a cycle, and mixes freely. It also assumes that H and a co-reactant's own species don't crowd the precursor's, though in DFT's layers they do. Many windows rest on that, so a note gives rev-vdW-DF2's value with shared crowding where it differs. Each cycle has its own list of steps, whose choice can change a carbon-bearing precursor's growth hundreds of times, and decide whether there is any. A full layer can jam, since a step's products need their whole size in it, which can give a false lack of growth. Growth can be very sensitive to those sizes: making one residue 7% smaller cut one cycle's a hundredfold, and giving fragments that differ only in H their own sizes, in place of one, moved some onsets by over 200 K, in several functionals alike. Growth counts as the film's where it's near its composition, the precursor doesn't go on depositing with its residues, and no one foreign solid stays favoured, with over one atom a nm² of its foreign elements on the face, through all the doses (in unlimited growth, the precursor's) of the last cycle, or of most of the last ones where they swing. One usually is after some dose, so a real film may be impure. Growth doesn't count as self-limited where a longer dose of the precursor, or of a co-reactant with Al or Zn, was found to raise the deposit steeply, to several layers. All four functionals put every checked deposition from a halide, a carbonyl or RuO4 too far uphill, by about half of its enthalpy's mean size, so a lack of growth, or etching, may be false even where they agree. This model missed our pass mark against published processes (70% of each outcome right, and temperatures within 50 K, better than guessing their median and 75% in order). So did an earlier version, whose cases guided its changes. It ran at its own doses, on flat faces, and is fitted to no case, but wasn't built blind to any. Growth counted, self-limited or not, at any temperature that the paper tried, unless one foreign solid stayed favoured. The figures are rev-vdW-DF2's. Its new cases are too few for a pass. Of 6 processes that grew the metal, it grew it in 3, but all of those are just old cases with one more dose. In 6 that grew an oxide or a nitride, it grew no metal, but nothing else either. For 7 precursors, its temperatures of decomposition were a mean 219 K from the published ones (42% of the absolute temperature; +162 K with its sign), or 120 K (23%; +40 K) if their carbon can become graphite, against 85 K for guessing their median. Many of the published ones are only upper bounds, and one is disputed. On the old cases, which are no test of the changes, it grew the metal in 19 of the 24 that did (RPBE in 4, and rev-vdW-DF2 in 2 if every adsorbate crowds every other), and wrongly in 3 of the 11 that didn't. It was off by 78 K (16%; +58 K) in 18 lowest reported temperatures of growth, against 47 K for guessing, and by 267 K (50%; +255 K) in 8 of decomposition, or 126 K (24%; +37 K) with graphite, against 86 K. Temperatures outside 50 to 650 °C count as those ends, and without graphite 9 of the 15 precursors didn't decompose below 650 °C. Most of the processes that grew the metal burn the ligands of Ru, Rh or Ir, and none confirms the model's growth from a chloride, or of a silicide or an aluminide. The model also missed our pass mark on published processes for Co, Cu, Ni, Pt, W and four nitrides, with no silicide or aluminide among them. They were listed beforehand, but the model was then changed after runs on closely related cycles, and a few weren't calculated. In rev-vdW-DF2 it grew the metal in 13 of 15 that did (7 if every adsorbate crowds every other, and 4 in RPBE), though two of those were only a Cu precursor's own decomposition. The count stayed at 13 until more of nitrogen's steps were added, which made it 14, but that came after these results had been seen, so the gain is no test. It grew the metal in just 2 of 12 more that had been set aside as poorer tests. It grew a conducting nitride in 2 of 10 that did, and only from 450 °C. Of 28 that gave an oxide, another nitride or nothing, it wrongly grew the conductor in 11 (4 with that crowding), and nothing in 14. With O₂ or O₃ as the only co-reactant, all 12 processes of Co, Cu, Ni and W really gave oxides, but it gave the metal in 7. It was off by a mean 122 K (23% of the absolute temperature; +89 K with its sign) in 11 lowest reported temperatures of growth, most of all on the nitrides, against 79 K for guessing their median. In 11 temperatures of decomposition, many only bounds and none on Cu or Ni, it was off by 264 K (51%; +264 K), or 135 K (26%; +84 K) with graphite, against 66 K. Those figures count as 650 °C the 2 that didn't grow below that, and the 7 that didn't decompose (1 with graphite)."], "members": [{"member": "Pt(111)", "note": "None up to 923 K in RPBE. Perhaps lower in rev-vdW-DF2, r²SCAN+rVV10 and optB88-vdW. The precursor's carbon has no sink in the model's main runs, so any that stays shuts the face, and limits the growth by assumption. A lack of deposition by the precursor alone, or a window's upper end, is therefore no sign that it's stable. In the other limit, if its carbon can also become graphite with no barrier, which may be too easy, the precursor alone first goes on depositing at 175 °C in rev-vdW-DF2. Only bare C atoms and chains become graphite, so any other fragments can jam the face, and delay that by over 100 K.", "rev-vdW-DF2": 323.0, "r²SCAN+rVV10": 323.0, "optB88-vdW": 323.0}, {"member": "PtSi(011)", "note": "None up to 923 K in RPBE. Perhaps lower in rev-vdW-DF2, r²SCAN+rVV10 and optB88-vdW. The precursor's carbon has no sink in the model's main runs, so any that stays shuts the face, and limits the growth by assumption. A lack of deposition by the precursor alone, or a window's upper end, is therefore no sign that it's stable. In the other limit, if its carbon can also become graphite with no barrier, which may be too easy, the precursor alone still stops up to 650 °C in rev-vdW-DF2. Other residues, or fragments that don't reach bare C, can still shut the face, so that is no sign of stability either. Near or below the simulated amounts of O*, DFT's layers rebuild the face or react, so their saturation is unsure, and a real face may go on reacting.", "rev-vdW-DF2": 323.0, "r²SCAN+rVV10": 323.0, "optB88-vdW": 323.0}], "agreement": {"margin": 25.0, "all methods": {"on_each_member's_sign": {"agree": 2, "disagree": 0}, "on_each_pair's_order": {"agree": 0, "disagree": 0, "too_close_to_tell": 1}}, "r²SCAN+rVV10 against rev-vdW-DF2": {"on_each_member's_sign": {"agree": 2, "disagree": 0}, "on_each_pair's_order": {"agree": 0, "disagree": 0, "too_close_to_tell": 1}, "mean_difference": 0.0, "mean_absolute_difference_as_percent_of_the_mean_size": 0.0, "mean_absolute_difference_in_changes_between_members_as_percent_of_their_mean_size": null}, "optB88-vdW against rev-vdW-DF2": {"on_each_member's_sign": {"agree": 2, "disagree": 0}, "on_each_pair's_order": {"agree": 0, "disagree": 0, "too_close_to_tell": 1}, "mean_difference": 0.0, "mean_absolute_difference_as_percent_of_the_mean_size": 0.0, "mean_absolute_difference_in_changes_between_members_as_percent_of_their_mean_size": null}}}, {"quantity": "the width of the film's window of self-limited growth up to 400 °C, in K (25 for each temperature in it)", "methods_and_checks": ["Our own mean-field simulations of thermal ALD on one face of the film, every 25 °C from 50 to 650 °C, with rate constants from plane-wave DFT: rev-vdW-DF2's structures and vibrations, and each functional's single points. Doses are 10 Pa of the precursor for 2 s and 100 Pa of each co-reactant for 10 s. optB88-vdW is close kin to rev-vdW-DF2, and RPBE has no dispersion, which can give a molecule a false barrier to landing. The model has only the film's own surface and buries free carbon only where a quantity says so, so it can miss the decomposition that ends a real window. It assumes that by-products never return, so that an uphill cycle can run, that a dose of Si or B limits itself, and that just one layer of a compound film can react in a cycle, and mixes freely. It also assumes that H and a co-reactant's own species don't crowd the precursor's, though in DFT's layers they do. Many windows rest on that, so a note gives rev-vdW-DF2's value with shared crowding where it differs. Each cycle has its own list of steps, whose choice can change a carbon-bearing precursor's growth hundreds of times, and decide whether there is any. A full layer can jam, since a step's products need their whole size in it, which can give a false lack of growth. Growth can be very sensitive to those sizes: making one residue 7% smaller cut one cycle's a hundredfold, and giving fragments that differ only in H their own sizes, in place of one, moved some onsets by over 200 K, in several functionals alike. Growth counts as the film's where it's near its composition, the precursor doesn't go on depositing with its residues, and no one foreign solid stays favoured, with over one atom a nm² of its foreign elements on the face, through all the doses (in unlimited growth, the precursor's) of the last cycle, or of most of the last ones where they swing. One usually is after some dose, so a real film may be impure. Growth doesn't count as self-limited where a longer dose of the precursor, or of a co-reactant with Al or Zn, was found to raise the deposit steeply, to several layers. All four functionals put every checked deposition from a halide, a carbonyl or RuO4 too far uphill, by about half of its enthalpy's mean size, so a lack of growth, or etching, may be false even where they agree. This model missed our pass mark against published processes (70% of each outcome right, and temperatures within 50 K, better than guessing their median and 75% in order). So did an earlier version, whose cases guided its changes. It ran at its own doses, on flat faces, and is fitted to no case, but wasn't built blind to any. Growth counted, self-limited or not, at any temperature that the paper tried, unless one foreign solid stayed favoured. The figures are rev-vdW-DF2's. Its new cases are too few for a pass. Of 6 processes that grew the metal, it grew it in 3, but all of those are just old cases with one more dose. In 6 that grew an oxide or a nitride, it grew no metal, but nothing else either. For 7 precursors, its temperatures of decomposition were a mean 219 K from the published ones (42% of the absolute temperature; +162 K with its sign), or 120 K (23%; +40 K) if their carbon can become graphite, against 85 K for guessing their median. Many of the published ones are only upper bounds, and one is disputed. On the old cases, which are no test of the changes, it grew the metal in 19 of the 24 that did (RPBE in 4, and rev-vdW-DF2 in 2 if every adsorbate crowds every other), and wrongly in 3 of the 11 that didn't. It was off by 78 K (16%; +58 K) in 18 lowest reported temperatures of growth, against 47 K for guessing, and by 267 K (50%; +255 K) in 8 of decomposition, or 126 K (24%; +37 K) with graphite, against 86 K. Temperatures outside 50 to 650 °C count as those ends, and without graphite 9 of the 15 precursors didn't decompose below 650 °C. Most of the processes that grew the metal burn the ligands of Ru, Rh or Ir, and none confirms the model's growth from a chloride, or of a silicide or an aluminide. The model also missed our pass mark on published processes for Co, Cu, Ni, Pt, W and four nitrides, with no silicide or aluminide among them. They were listed beforehand, but the model was then changed after runs on closely related cycles, and a few weren't calculated. In rev-vdW-DF2 it grew the metal in 13 of 15 that did (7 if every adsorbate crowds every other, and 4 in RPBE), though two of those were only a Cu precursor's own decomposition. The count stayed at 13 until more of nitrogen's steps were added, which made it 14, but that came after these results had been seen, so the gain is no test. It grew the metal in just 2 of 12 more that had been set aside as poorer tests. It grew a conducting nitride in 2 of 10 that did, and only from 450 °C. Of 28 that gave an oxide, another nitride or nothing, it wrongly grew the conductor in 11 (4 with that crowding), and nothing in 14. With O₂ or O₃ as the only co-reactant, all 12 processes of Co, Cu, Ni and W really gave oxides, but it gave the metal in 7. It was off by a mean 122 K (23% of the absolute temperature; +89 K with its sign) in 11 lowest reported temperatures of growth, most of all on the nitrides, against 79 K for guessing their median. In 11 temperatures of decomposition, many only bounds and none on Cu or Ni, it was off by 264 K (51%; +264 K), or 135 K (26%; +84 K) with graphite, against 66 K. Those figures count as 650 °C the 2 that didn't grow below that, and the 7 that didn't decompose (1 with graphite)."], "members": [{"member": "Pt(111)", "note": "The precursor's carbon has no sink in the model's main runs, so any that stays shuts the face, and limits the growth by assumption. A lack of deposition by the precursor alone, or a window's upper end, is therefore no sign that it's stable. In the other limit, if its carbon can also become graphite with no barrier, which may be too easy, the precursor alone first goes on depositing at 175 °C in rev-vdW-DF2. Only bare C atoms and chains become graphite, so any other fragments can jam the face, and delay that by over 100 K. Near or below the simulated amounts of Si*, DFT's layers rebuild the face or react, so their saturation is unsure, and a real face may go on reacting.", "rev-vdW-DF2": 0.0, "r²SCAN+rVV10": 0.0, "optB88-vdW": 0.0, "RPBE": 0.0}, {"member": "PtSi(011)", "note": "The precursor's carbon has no sink in the model's main runs, so any that stays shuts the face, and limits the growth by assumption. A lack of deposition by the precursor alone, or a window's upper end, is therefore no sign that it's stable. In the other limit, if its carbon can also become graphite with no barrier, which may be too easy, the precursor alone still stops up to 650 °C in rev-vdW-DF2. Other residues, or fragments that don't reach bare C, can still shut the face, so that is no sign of stability either. Near or below the simulated amounts of O* and Si*, DFT's layers rebuild the face or react, so their saturation is unsure, and a real face may go on reacting.", "rev-vdW-DF2": 0.0, "r²SCAN+rVV10": 0.0, "optB88-vdW": 0.0, "RPBE": 0.0}], "agreement": {"margin": 25.0, "all methods but RPBE": {"on_each_member's_sign": {"agree": 0, "disagree": 0, "too_close_to_tell": 2}, "on_each_pair's_order": {"agree": 0, "disagree": 0, "too_close_to_tell": 1}}, "all methods": {"on_each_member's_sign": {"agree": 0, "disagree": 0, "too_close_to_tell": 2}, "on_each_pair's_order": {"agree": 0, "disagree": 0, "too_close_to_tell": 1}}, "r²SCAN+rVV10 against rev-vdW-DF2": {"on_each_member's_sign": {"agree": 0, "disagree": 0, "too_close_to_tell": 2}, "on_each_pair's_order": {"agree": 0, "disagree": 0, "too_close_to_tell": 1}, "mean_difference": 0.0, "mean_absolute_difference_as_percent_of_the_mean_size": null, "mean_absolute_difference_in_changes_between_members_as_percent_of_their_mean_size": null}, "optB88-vdW against rev-vdW-DF2": {"on_each_member's_sign": {"agree": 0, "disagree": 0, "too_close_to_tell": 2}, "on_each_pair's_order": {"agree": 0, "disagree": 0, "too_close_to_tell": 1}, "mean_difference": 0.0, "mean_absolute_difference_as_percent_of_the_mean_size": null, "mean_absolute_difference_in_changes_between_members_as_percent_of_their_mean_size": null}, "RPBE against rev-vdW-DF2": {"on_each_member's_sign": {"agree": 0, "disagree": 0, "too_close_to_tell": 2}, "on_each_pair's_order": {"agree": 0, "disagree": 0, "too_close_to_tell": 1}, "mean_difference": 0.0, "mean_absolute_difference_as_percent_of_the_mean_size": null, "mean_absolute_difference_in_changes_between_members_as_percent_of_their_mean_size": null}}}]}